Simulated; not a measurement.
{"formula": "Fr2PtH2", "space_group": "I4/mmm", "property": "effective masses", "method": {"name": "r²SCAN+rVV10 without spin–orbit coupling or phonons, as the bare bands' conductivity masses, averaged over each edge's carriers at 300 K", "program": "The DFT code and BoltzTraP2 26.3.1", "known_error": "In our tests against HSE06 with spin–orbit coupling, r²SCAN's mean masses were 8% off for the electrons of 12 semiconductors and 13% off for the holes of nine, which were mostly too light."}, "notes": ["A carrier's mass is the harmonic mean over directions.", "The distance to the next band is the least at one k-point, among the states within 0.1 eV of the edge.", "Spin–orbit coupling on its heavy atoms can change the masses markedly.", "Values are capped at 50 mₑ. A heavier mass is only rough, and the interpolation's noise can make it far too light.", "Coordinates of k are in the reciprocal axes of the conventional cell.", "The remaining notes are on the crystal's structure and ground state.", "Nearly all the compounds of Fr from which the hull is built are copies of like elements' compounds, so a missing competing phase is likelier than usual.", "The gap in r²SCAN+rVV10 is typically 20 to 30% too narrow, by our tests.", "With spin–orbit coupling a gap in r²SCAN+rVV10 is usually too narrow, so it needn't be nearer the real one than the gap without."], "values": {"electron_mass_mₑ": 0.35, "electron_masses_by_direction_mₑ": {"in the ab plane": 0.3, "along c": 0.55}, "electron_density_of_states_mass_mₑ": 0.9, "effective_density_of_conduction_states_at_300_K_per_cm3": 2.1e+19, "conduction_bottom_at": "near k = (0.44, 0, 0)", "distance_to_the_next_conduction_band_eV": 1.76, "hole_mass_mₑ": 1.7, "hole_masses_by_direction_mₑ": {"in the ab plane": 1.1, "along c": "over 50"}, "hole_density_of_states_mass_mₑ": 9.8, "effective_density_of_valence_states_at_300_K_per_cm3": 7.7e+20, "valence_top_at": "zone-boundary point k = (0.5, 0, 0.5)", "distance_to_the_next_valence_band_eV": 0.16}, "structure": {"cell": {"a": 4.442, "c": 13.386}, "sites": [["Fr", "4e", 0, 0, 0.3607], ["Pt", "2a", 0, 0, 0], ["H", "4e", 0, 0, 0.1241]], "relaxed_in": "r²SCAN+rVV10", "starting_structure": "a guess, made by putting other elements into another crystal's structure, with its cell estimated from like compounds, by learned potentials and a fit to DFT's volumes"}, "ground_state": {"method": "r²SCAN+rVV10", "program": "dft", "energy_above_hull_meV_per_atom": 0, "magnetic_order": "none"}, "notes_on_the_results": {"notes": ["Holes, whose edge lies at the zone-boundary point k = (0.5, 0, 0.5): 1.13 mₑ in the ab plane and 230 along c, with a harmonic mean of 1.69. Their density-of-states mass, with all bands and valleys, is 9.77 mₑ. At the edge's own wavevector, the next band lies 0.38 eV lower. Among the states within 0.1 eV of the edge, that vertical distance falls to about 0.16 eV."]}, "run_times": {"this_property": ["r²SCAN+rVV10 single point with band energies, 4 runs (5 atoms, 75 k-points): from 13 s (bands at 1 k-point) to 33 s (bands at 205 k-points) on 4 vCPUs (Intel Xeon), summing to 81 s.", "r²SCAN+rVV10 single point with band energies, 3 runs (5 atoms, 75 k-points): from 8 s to 17 s (both of those: bands at 320 k-points) on 16 vCPUs (Intel Xeon), summing to 38 s.", "BoltzTraP2, band interpolation and Boltzmann transport (5 atoms, 4 bands, 701 irreducible k-points): 27 s on 4 vCPUs (AMD EPYC).", "Together these used 17 vCPU-minutes."]}}